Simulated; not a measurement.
{"formula": "La3ONTe2", "space_group": "Pnma", "property": "band gap", "method": {"name": "HSE06, without phonons or spin–orbit coupling, but for the values that name the coupling", "program": "dft", "known_error": "In our tests on 150 semiconductors to which it gave 1 to 4 eV, HSE06 missed the measured gap by 0.3 eV on average, and was up to about 1 eV too narrow in ionic ones."}, "notes": ["HSE06's band edges were sought on its k-mesh, at points where the ground state's bands lie at or near their edges, and where its own levels pointed to a narrower gap. So a place that symmetry doesn't fix is usually taken from those bands, and is only rough.", "The change that spin–orbit coupling makes to the gap is from HSE06 made self-consistent with it.", "HSE06's band edges weren't searched for again with the coupling, so its gap with that may really be narrower.", "In our tests on 16 gaps under 4 eV, HSE06 with the coupling was 0.2 eV narrower than measured on average, and it can be 1 eV narrower in an ionic crystal.", "Coordinates of k are in the reciprocal axes of the conventional cell."], "caution": "The crystal's structure or ground state is in some doubt; see the notes after the results.", "values": {"band_gap_eV": 2.01, "gap_type": "indirect, but nearly direct", "valence_top_at": "zone-boundary point k = (0, 0, 0.5)", "conduction_bottom_at": "Γ", "least_direct_gap_eV": 2.02, "least_direct_gap_at": "near k = (0, 0, 0.33)", "band_gap_with_spin_orbit_eV": 1.84, "gap_type_with_spin_orbit": "direct, or nearly so", "least_direct_gap_with_spin_orbit_eV": 1.84}, "structure": {"cell": {"a": 13.969, "b": 4.268, "c": 12.632}, "sites": [["La", "4c", 0.0261, 0.25, 0.1214], ["La", "4c", 0.1908, 0.25, 0.8502], ["La", "4c", 0.3941, 0.25, 0.1116], ["O", "4c", 0.0413, 0.25, 0.9321], ["N", "4c", 0.3708, 0.25, 0.2862], ["Te", "4c", 0.2749, 0.25, 0.5721], ["Te", "4c", 0.4351, 0.25, 0.8453]], "relaxed_in": "r²SCAN+rVV10", "starting_structure": "a guess, made by putting other elements into another crystal's structure, and relaxing or resizing it with learned potentials"}, "ground_state": {"method": "r²SCAN+rVV10", "program": "dft", "energy_above_hull_meV_per_atom": 12, "band_gap_eV": 1.69, "band_gap_with_spin_orbit_eV": 1.53, "magnetic_order": "none"}, "notes_on_the_results": {"notes": ["At their nearest, the two edges' k-points lie 0.25 Å⁻¹ apart.", "The remaining notes are on the crystal's structure and ground state.", "The ground state's band edges weren't searched for again with spin–orbit coupling, so its gap with that may be too wide."]}, "run_times": {"this_property": ["HSE06 single point with band energies (28 atoms, 12 k-points, bands at 6 k-points): 39 s on 32 vCPUs (Intel Xeon).", "HSE06 single point with band energies (28 atoms, 6 k-points, bands at 3 k-points): 36 s on 16 vCPUs (AMD EPYC).", "HSE06+SOC single point with band energies (28 atoms, 6 k-points, bands at 3 k-points): 2.9 min on 32 vCPUs (AMD EPYC).", "Together these used 2.1 vCPU-hours."]}}